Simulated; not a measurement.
{"series": "Thermal ALD from NiCp(NO) and SiH2Cl2", "what_changes": "the film or its face", "about": "These values are gathered from the members' own records, and the series may have further members that aren't given here. A pair of members is compared in the methods that have both. The methods disagree on it if two put it in opposite orders, each by more than any stated margin, and it's otherwise too close to tell if one is within that margin. Signs are counted likewise. A percentage is null where the mean size is within the margin. Agreement between methods doesn't show that they're right.", "quantities": [{"quantity": "the lowest temperature at which the precursor by itself goes on depositing its metal, or a carbide, nitride, oxide or phosphide of it, in K", "methods_and_checks": ["Our own mean-field simulations of thermal ALD on one face of the film, every 25 °C from 50 to 650 °C, with rate constants from plane-wave DFT: rev-vdW-DF2's structures and vibrations, and each functional's single points. Doses are 10 Pa of the precursor for 2 s and 100 Pa of each co-reactant for 10 s. optB88-vdW is close kin to rev-vdW-DF2, and RPBE has no dispersion, which can give a molecule a false barrier to landing. The model has only the film's own surface and buries free carbon only where a quantity says so, so it can miss the decomposition that ends a real window. It assumes that by-products never return, so that an uphill cycle can run, that a dose of Si or B limits itself, and that just one layer of a compound film can react in a cycle, and mixes freely. It also assumes that H and a co-reactant's own species don't crowd the precursor's, though in DFT's layers they do. Many windows rest on that, so a note gives rev-vdW-DF2's value with shared crowding where it differs. Each cycle has its own list of steps, whose choice can change a carbon-bearing precursor's growth hundreds of times, and decide whether there is any. A full layer can jam, since a step's products need their whole size in it, which can give a false lack of growth. Growth can be very sensitive to those sizes: making one residue 7% smaller cut one cycle's a hundredfold, and giving fragments that differ only in H their own sizes, in place of one, moved some onsets by over 200 K, in several functionals alike. Growth counts as the film's where it's near its composition, the precursor doesn't go on depositing with its residues, and no one foreign solid stays favoured, with over one atom a nm² of its foreign elements on the face, through all the doses (in unlimited growth, the precursor's) of the last cycle, or of most of the last ones where they swing. One usually is after some dose, so a real film may be impure. Growth doesn't count as self-limited where a longer dose of the precursor, or of a co-reactant with Al or Zn, was found to raise the deposit steeply, to several layers. All four functionals put every checked deposition from a halide, a carbonyl or RuO4 too far uphill, by about half of its enthalpy's mean size, so a lack of growth, or etching, may be false even where they agree. This model missed our pass mark against published processes (70% of each outcome right, and temperatures within 50 K, better than guessing their median and 75% in order). So did an earlier version, whose cases guided its changes. It ran at its own doses, on flat faces, and is fitted to no case, but wasn't built blind to any. Growth counted, self-limited or not, at any temperature that the paper tried, unless one foreign solid stayed favoured. The figures are rev-vdW-DF2's. Its new cases are too few for a pass. Of 6 processes that grew the metal, it grew it in 3, but all of those are just old cases with one more dose. In 6 that grew an oxide or a nitride, it grew no metal, but nothing else either. For 7 precursors, its temperatures of decomposition were a mean 219 K from the published ones (42% of the absolute temperature; +162 K with its sign), or 120 K (23%; +40 K) if their carbon can become graphite, against 85 K for guessing their median. Many of the published ones are only upper bounds, and one is disputed. On the old cases, which are no test of the changes, it grew the metal in 19 of the 24 that did (RPBE in 4, and rev-vdW-DF2 in 2 if every adsorbate crowds every other), and wrongly in 3 of the 11 that didn't. It was off by 78 K (16%; +58 K) in 18 lowest reported temperatures of growth, against 47 K for guessing, and by 267 K (50%; +255 K) in 8 of decomposition, or 126 K (24%; +37 K) with graphite, against 86 K. Temperatures outside 50 to 650 °C count as those ends, and without graphite 9 of the 15 precursors didn't decompose below 650 °C. Most of the processes that grew the metal burn the ligands of Ru, Rh or Ir, and none confirms the model's growth from a chloride, or of a silicide or an aluminide. The model also missed our pass mark on published processes for Co, Cu, Ni, Pt, W and four nitrides, with no silicide or aluminide among them. They were listed beforehand, but the model was then changed after runs on closely related cycles, and a few weren't calculated. In rev-vdW-DF2 it grew the metal in 13 of 15 that did (7 if every adsorbate crowds every other, and 4 in RPBE), though two of those were only a Cu precursor's own decomposition. The count stayed at 13 until more of nitrogen's steps were added, which made it 14, but that came after these results had been seen, so the gain is no test. It grew the metal in just 2 of 12 more that had been set aside as poorer tests. It grew a conducting nitride in 2 of 10 that did, and only from 450 °C. Of 28 that gave an oxide, another nitride or nothing, it wrongly grew the conductor in 11 (4 with that crowding), and nothing in 14. With O₂ or O₃ as the only co-reactant, all 12 processes of Co, Cu, Ni and W really gave oxides, but it gave the metal in 7. It was off by a mean 122 K (23% of the absolute temperature; +89 K with its sign) in 11 lowest reported temperatures of growth, most of all on the nitrides, against 79 K for guessing their median. In 11 temperatures of decomposition, many only bounds and none on Cu or Ni, it was off by 264 K (51%; +264 K), or 135 K (26%; +84 K) with graphite, against 66 K. Those figures count as 650 °C the 2 that didn't grow below that, and the 7 that didn't decompose (1 with graphite)."], "members": [{"member": "NiSi(010)", "note": "With shared crowding, 848 K. Any metal from the precursor by itself grows at this compound face's rates, though it would soon cover the face, so such growth may be false. The precursor's carbon has no sink in the model's main runs, so any that stays shuts the face, and limits the growth by assumption. A lack of deposition by the precursor alone, or a window's upper end, is therefore no sign that it's stable. In the other limit, if its carbon can also become graphite with no barrier, which may be too easy, the precursor alone still stops up to 650 °C in rev-vdW-DF2. Other residues, or fragments that don't reach bare C, can still shut the face, so that is no sign of stability either.", "rev-vdW-DF2": 823.0, "r²SCAN+rVV10": 873.0, "optB88-vdW": 823.0, "RPBE": 823.0}, {"member": "NiSi(111)", "note": "No temperature can be given in rev-vdW-DF2, r²SCAN+rVV10, optB88-vdW and RPBE. With shared crowding, 823 K. The precursor's carbon has no sink in the model's main runs, so any that stays shuts the face, and limits the growth by assumption. A lack of deposition by the precursor alone, or a window's upper end, is therefore no sign that it's stable. In the other limit, if its carbon can also become graphite with no barrier, which may be too easy, the precursor alone still stops up to 650 °C in rev-vdW-DF2. Other residues, or fragments that don't reach bare C, can still shut the face, so that is no sign of stability either. Near or below the simulated amounts of N* and O*, DFT's layers rebuild the face or react, so their saturation is unsure, and a real face may go on reacting."}, {"member": "NiSi₂(111)", "note": "No temperature can be given in r²SCAN+rVV10, optB88-vdW and RPBE. Any metal from the precursor by itself grows at this compound face's rates, though it would soon cover the face, so such growth may be false. The precursor's carbon has no sink in the model's main runs, so any that stays shuts the face, and limits the growth by assumption. A lack of deposition by the precursor alone, or a window's upper end, is therefore no sign that it's stable. In the other limit, if its carbon can also become graphite with no barrier, which may be too easy, the precursor alone still stops up to 650 °C in rev-vdW-DF2. Other residues, or fragments that don't reach bare C, can still shut the face, so that is no sign of stability either. Near or below the simulated amounts of N* and O*, DFT's layers rebuild the face or react, so their saturation is unsure, and a real face may go on reacting.", "rev-vdW-DF2": 923.0}, {"member": "δ-Ni₂Si(100)", "note": "No temperature can be given in rev-vdW-DF2, r²SCAN+rVV10, optB88-vdW and RPBE. With shared crowding, 798 K. As the precursor lands, a ligand already lets go of much of its hold on the metal, so its binding includes that, and its first barriers aren't those of the whole molecule. Whether a search finds such a form is partly chance, and can make similar precursors' binding differ by over 2 eV. The precursor's carbon has no sink in the model's main runs, so any that stays shuts the face, and limits the growth by assumption. A lack of deposition by the precursor alone, or a window's upper end, is therefore no sign that it's stable. In the other limit, if its carbon can also become graphite with no barrier, which may be too easy, the precursor alone first goes on depositing at 475 °C in rev-vdW-DF2. Only bare C atoms and chains become graphite, so any other fragments can jam the face, and delay that by over 100 K."}]}, {"quantity": "the lowest temperature at which one dose of the precursor by itself leaves a C atom a nm² in broken ligands, in K", "methods_and_checks": ["Our own mean-field simulations of thermal ALD on one face of the film, every 25 °C from 50 to 650 °C, with rate constants from plane-wave DFT: rev-vdW-DF2's structures and vibrations, and each functional's single points. Doses are 10 Pa of the precursor for 2 s and 100 Pa of each co-reactant for 10 s. optB88-vdW is close kin to rev-vdW-DF2, and RPBE has no dispersion, which can give a molecule a false barrier to landing. The model has only the film's own surface and buries free carbon only where a quantity says so, so it can miss the decomposition that ends a real window. It assumes that by-products never return, so that an uphill cycle can run, that a dose of Si or B limits itself, and that just one layer of a compound film can react in a cycle, and mixes freely. It also assumes that H and a co-reactant's own species don't crowd the precursor's, though in DFT's layers they do. Many windows rest on that, so a note gives rev-vdW-DF2's value with shared crowding where it differs. Each cycle has its own list of steps, whose choice can change a carbon-bearing precursor's growth hundreds of times, and decide whether there is any. A full layer can jam, since a step's products need their whole size in it, which can give a false lack of growth. Growth can be very sensitive to those sizes: making one residue 7% smaller cut one cycle's a hundredfold, and giving fragments that differ only in H their own sizes, in place of one, moved some onsets by over 200 K, in several functionals alike. Growth counts as the film's where it's near its composition, the precursor doesn't go on depositing with its residues, and no one foreign solid stays favoured, with over one atom a nm² of its foreign elements on the face, through all the doses (in unlimited growth, the precursor's) of the last cycle, or of most of the last ones where they swing. One usually is after some dose, so a real film may be impure. Growth doesn't count as self-limited where a longer dose of the precursor, or of a co-reactant with Al or Zn, was found to raise the deposit steeply, to several layers. All four functionals put every checked deposition from a halide, a carbonyl or RuO4 too far uphill, by about half of its enthalpy's mean size, so a lack of growth, or etching, may be false even where they agree. This model missed our pass mark against published processes (70% of each outcome right, and temperatures within 50 K, better than guessing their median and 75% in order). So did an earlier version, whose cases guided its changes. It ran at its own doses, on flat faces, and is fitted to no case, but wasn't built blind to any. Growth counted, self-limited or not, at any temperature that the paper tried, unless one foreign solid stayed favoured. The figures are rev-vdW-DF2's. Its new cases are too few for a pass. Of 6 processes that grew the metal, it grew it in 3, but all of those are just old cases with one more dose. In 6 that grew an oxide or a nitride, it grew no metal, but nothing else either. For 7 precursors, its temperatures of decomposition were a mean 219 K from the published ones (42% of the absolute temperature; +162 K with its sign), or 120 K (23%; +40 K) if their carbon can become graphite, against 85 K for guessing their median. Many of the published ones are only upper bounds, and one is disputed. On the old cases, which are no test of the changes, it grew the metal in 19 of the 24 that did (RPBE in 4, and rev-vdW-DF2 in 2 if every adsorbate crowds every other), and wrongly in 3 of the 11 that didn't. It was off by 78 K (16%; +58 K) in 18 lowest reported temperatures of growth, against 47 K for guessing, and by 267 K (50%; +255 K) in 8 of decomposition, or 126 K (24%; +37 K) with graphite, against 86 K. Temperatures outside 50 to 650 °C count as those ends, and without graphite 9 of the 15 precursors didn't decompose below 650 °C. Most of the processes that grew the metal burn the ligands of Ru, Rh or Ir, and none confirms the model's growth from a chloride, or of a silicide or an aluminide. The model also missed our pass mark on published processes for Co, Cu, Ni, Pt, W and four nitrides, with no silicide or aluminide among them. They were listed beforehand, but the model was then changed after runs on closely related cycles, and a few weren't calculated. In rev-vdW-DF2 it grew the metal in 13 of 15 that did (7 if every adsorbate crowds every other, and 4 in RPBE), though two of those were only a Cu precursor's own decomposition. The count stayed at 13 until more of nitrogen's steps were added, which made it 14, but that came after these results had been seen, so the gain is no test. It grew the metal in just 2 of 12 more that had been set aside as poorer tests. It grew a conducting nitride in 2 of 10 that did, and only from 450 °C. Of 28 that gave an oxide, another nitride or nothing, it wrongly grew the conductor in 11 (4 with that crowding), and nothing in 14. With O₂ or O₃ as the only co-reactant, all 12 processes of Co, Cu, Ni and W really gave oxides, but it gave the metal in 7. It was off by a mean 122 K (23% of the absolute temperature; +89 K with its sign) in 11 lowest reported temperatures of growth, most of all on the nitrides, against 79 K for guessing their median. In 11 temperatures of decomposition, many only bounds and none on Cu or Ni, it was off by 264 K (51%; +264 K), or 135 K (26%; +84 K) with graphite, against 66 K. Those figures count as 650 °C the 2 that didn't grow below that, and the 7 that didn't decompose (1 with graphite)."], "members": [{"member": "NiSi(010)", "note": "Perhaps lower in rev-vdW-DF2, r²SCAN+rVV10, optB88-vdW and RPBE. With shared crowding, 498 K. Any metal from the precursor by itself grows at this compound face's rates, though it would soon cover the face, so such growth may be false. The precursor's carbon has no sink in the model's main runs, so any that stays shuts the face, and limits the growth by assumption. A lack of deposition by the precursor alone, or a window's upper end, is therefore no sign that it's stable. In the other limit, if its carbon can also become graphite with no barrier, which may be too easy, the precursor alone still stops up to 650 °C in rev-vdW-DF2. Other residues, or fragments that don't reach bare C, can still shut the face, so that is no sign of stability either.", "rev-vdW-DF2": 323.0, "r²SCAN+rVV10": 323.0, "optB88-vdW": 323.0, "RPBE": 323.0}, {"member": "NiSi(111)", "note": "With shared crowding, 548 K. The precursor's carbon has no sink in the model's main runs, so any that stays shuts the face, and limits the growth by assumption. A lack of deposition by the precursor alone, or a window's upper end, is therefore no sign that it's stable. In the other limit, if its carbon can also become graphite with no barrier, which may be too easy, the precursor alone still stops up to 650 °C in rev-vdW-DF2. Other residues, or fragments that don't reach bare C, can still shut the face, so that is no sign of stability either. Near or below the simulated amounts of N* and O*, DFT's layers rebuild the face or react, so their saturation is unsure, and a real face may go on reacting.", "rev-vdW-DF2": 373.0, "r²SCAN+rVV10": 373.0, "optB88-vdW": 373.0, "RPBE": 448.0}, {"member": "NiSi₂(111)", "note": "Perhaps lower in rev-vdW-DF2, r²SCAN+rVV10 and optB88-vdW. With shared crowding, 498 K. Any metal from the precursor by itself grows at this compound face's rates, though it would soon cover the face, so such growth may be false. The precursor's carbon has no sink in the model's main runs, so any that stays shuts the face, and limits the growth by assumption. A lack of deposition by the precursor alone, or a window's upper end, is therefore no sign that it's stable. In the other limit, if its carbon can also become graphite with no barrier, which may be too easy, the precursor alone still stops up to 650 °C in rev-vdW-DF2. Other residues, or fragments that don't reach bare C, can still shut the face, so that is no sign of stability either. Near or below the simulated amounts of N* and O*, DFT's layers rebuild the face or react, so their saturation is unsure, and a real face may go on reacting.", "rev-vdW-DF2": 323.0, "r²SCAN+rVV10": 323.0, "optB88-vdW": 323.0, "RPBE": 548.0}, {"member": "δ-Ni₂Si(100)", "note": "With shared crowding, 473 K. As the precursor lands, a ligand already lets go of much of its hold on the metal, so its binding includes that, and its first barriers aren't those of the whole molecule. Whether a search finds such a form is partly chance, and can make similar precursors' binding differ by over 2 eV. The precursor's carbon has no sink in the model's main runs, so any that stays shuts the face, and limits the growth by assumption. A lack of deposition by the precursor alone, or a window's upper end, is therefore no sign that it's stable. In the other limit, if its carbon can also become graphite with no barrier, which may be too easy, the precursor alone first goes on depositing at 475 °C in rev-vdW-DF2. Only bare C atoms and chains become graphite, so any other fragments can jam the face, and delay that by over 100 K.", "rev-vdW-DF2": 398.0, "r²SCAN+rVV10": 423.0, "optB88-vdW": 373.0, "RPBE": 373.0}], "agreement": {"margin": 25.0, "all methods but RPBE": {"on_each_member's_sign": {"agree": 4, "disagree": 0}, "on_each_pair's_order": {"agree": 4, "disagree": 0, "too_close_to_tell": 2}}, "all methods": {"on_each_member's_sign": {"agree": 4, "disagree": 0}, "on_each_pair's_order": {"agree": 2, "disagree": 3, "too_close_to_tell": 1}}, "r²SCAN+rVV10 against rev-vdW-DF2": {"on_each_member's_sign": {"agree": 4, "disagree": 0}, "on_each_pair's_order": {"agree": 4, "disagree": 0, "too_close_to_tell": 2}, "mean_difference": 6.25, "mean_absolute_difference_as_percent_of_the_mean_size": 1.8, "mean_absolute_difference_in_changes_between_members_as_percent_of_their_mean_size": 27.3}, "optB88-vdW against rev-vdW-DF2": {"on_each_member's_sign": {"agree": 4, "disagree": 0}, "on_each_pair's_order": {"agree": 4, "disagree": 0, "too_close_to_tell": 2}, "mean_difference": -6.25, "mean_absolute_difference_as_percent_of_the_mean_size": 1.8, "mean_absolute_difference_in_changes_between_members_as_percent_of_their_mean_size": 27.3}, "RPBE against rev-vdW-DF2": {"on_each_member's_sign": {"agree": 4, "disagree": 0}, "on_each_pair's_order": {"agree": 2, "disagree": 2, "too_close_to_tell": 2}, "mean_difference": 68.8, "mean_absolute_difference_as_percent_of_the_mean_size": 22.9, "mean_absolute_difference_in_changes_between_members_as_percent_of_their_mean_size": 300.0}}}, {"quantity": "the lowest temperature at which the precursor by itself goes on depositing if its carbon can also become graphite with no barrier, in K", "methods_and_checks": ["Our own mean-field simulations of thermal ALD on one face of the film, every 25 °C from 50 to 650 °C, with rate constants from plane-wave DFT: rev-vdW-DF2's structures and vibrations, and each functional's single points. Doses are 10 Pa of the precursor for 2 s and 100 Pa of each co-reactant for 10 s. optB88-vdW is close kin to rev-vdW-DF2, and RPBE has no dispersion, which can give a molecule a false barrier to landing. The model has only the film's own surface and buries free carbon only where a quantity says so, so it can miss the decomposition that ends a real window. It assumes that by-products never return, so that an uphill cycle can run, that a dose of Si or B limits itself, and that just one layer of a compound film can react in a cycle, and mixes freely. It also assumes that H and a co-reactant's own species don't crowd the precursor's, though in DFT's layers they do. Many windows rest on that, so a note gives rev-vdW-DF2's value with shared crowding where it differs. Each cycle has its own list of steps, whose choice can change a carbon-bearing precursor's growth hundreds of times, and decide whether there is any. A full layer can jam, since a step's products need their whole size in it, which can give a false lack of growth. Growth can be very sensitive to those sizes: making one residue 7% smaller cut one cycle's a hundredfold, and giving fragments that differ only in H their own sizes, in place of one, moved some onsets by over 200 K, in several functionals alike. Growth counts as the film's where it's near its composition, the precursor doesn't go on depositing with its residues, and no one foreign solid stays favoured, with over one atom a nm² of its foreign elements on the face, through all the doses (in unlimited growth, the precursor's) of the last cycle, or of most of the last ones where they swing. One usually is after some dose, so a real film may be impure. Growth doesn't count as self-limited where a longer dose of the precursor, or of a co-reactant with Al or Zn, was found to raise the deposit steeply, to several layers. All four functionals put every checked deposition from a halide, a carbonyl or RuO4 too far uphill, by about half of its enthalpy's mean size, so a lack of growth, or etching, may be false even where they agree. This model missed our pass mark against published processes (70% of each outcome right, and temperatures within 50 K, better than guessing their median and 75% in order). So did an earlier version, whose cases guided its changes. It ran at its own doses, on flat faces, and is fitted to no case, but wasn't built blind to any. Growth counted, self-limited or not, at any temperature that the paper tried, unless one foreign solid stayed favoured. The figures are rev-vdW-DF2's. Its new cases are too few for a pass. Of 6 processes that grew the metal, it grew it in 3, but all of those are just old cases with one more dose. In 6 that grew an oxide or a nitride, it grew no metal, but nothing else either. For 7 precursors, its temperatures of decomposition were a mean 219 K from the published ones (42% of the absolute temperature; +162 K with its sign), or 120 K (23%; +40 K) if their carbon can become graphite, against 85 K for guessing their median. Many of the published ones are only upper bounds, and one is disputed. On the old cases, which are no test of the changes, it grew the metal in 19 of the 24 that did (RPBE in 4, and rev-vdW-DF2 in 2 if every adsorbate crowds every other), and wrongly in 3 of the 11 that didn't. It was off by 78 K (16%; +58 K) in 18 lowest reported temperatures of growth, against 47 K for guessing, and by 267 K (50%; +255 K) in 8 of decomposition, or 126 K (24%; +37 K) with graphite, against 86 K. Temperatures outside 50 to 650 °C count as those ends, and without graphite 9 of the 15 precursors didn't decompose below 650 °C. Most of the processes that grew the metal burn the ligands of Ru, Rh or Ir, and none confirms the model's growth from a chloride, or of a silicide or an aluminide. The model also missed our pass mark on published processes for Co, Cu, Ni, Pt, W and four nitrides, with no silicide or aluminide among them. They were listed beforehand, but the model was then changed after runs on closely related cycles, and a few weren't calculated. In rev-vdW-DF2 it grew the metal in 13 of 15 that did (7 if every adsorbate crowds every other, and 4 in RPBE), though two of those were only a Cu precursor's own decomposition. The count stayed at 13 until more of nitrogen's steps were added, which made it 14, but that came after these results had been seen, so the gain is no test. It grew the metal in just 2 of 12 more that had been set aside as poorer tests. It grew a conducting nitride in 2 of 10 that did, and only from 450 °C. Of 28 that gave an oxide, another nitride or nothing, it wrongly grew the conductor in 11 (4 with that crowding), and nothing in 14. With O₂ or O₃ as the only co-reactant, all 12 processes of Co, Cu, Ni and W really gave oxides, but it gave the metal in 7. It was off by a mean 122 K (23% of the absolute temperature; +89 K with its sign) in 11 lowest reported temperatures of growth, most of all on the nitrides, against 79 K for guessing their median. In 11 temperatures of decomposition, many only bounds and none on Cu or Ni, it was off by 264 K (51%; +264 K), or 135 K (26%; +84 K) with graphite, against 66 K. Those figures count as 650 °C the 2 that didn't grow below that, and the 7 that didn't decompose (1 with graphite)."], "members": [{"member": "NiSi(010)", "note": "No temperature can be given in rev-vdW-DF2, r²SCAN+rVV10, optB88-vdW and RPBE. Any metal from the precursor by itself grows at this compound face's rates, though it would soon cover the face, so such growth may be false. The precursor's carbon has no sink in the model's main runs, so any that stays shuts the face, and limits the growth by assumption. A lack of deposition by the precursor alone, or a window's upper end, is therefore no sign that it's stable. In the other limit, if its carbon can also become graphite with no barrier, which may be too easy, the precursor alone still stops up to 650 °C in rev-vdW-DF2. Other residues, or fragments that don't reach bare C, can still shut the face, so that is no sign of stability either."}, {"member": "NiSi(111)", "note": "No temperature can be given in rev-vdW-DF2, r²SCAN+rVV10, optB88-vdW and RPBE. With shared crowding, 798 K. The precursor's carbon has no sink in the model's main runs, so any that stays shuts the face, and limits the growth by assumption. A lack of deposition by the precursor alone, or a window's upper end, is therefore no sign that it's stable. In the other limit, if its carbon can also become graphite with no barrier, which may be too easy, the precursor alone still stops up to 650 °C in rev-vdW-DF2. Other residues, or fragments that don't reach bare C, can still shut the face, so that is no sign of stability either. Near or below the simulated amounts of N* and O*, DFT's layers rebuild the face or react, so their saturation is unsure, and a real face may go on reacting."}, {"member": "NiSi₂(111)", "note": "No temperature can be given in rev-vdW-DF2, optB88-vdW and RPBE. With shared crowding, 898 K. Any metal from the precursor by itself grows at this compound face's rates, though it would soon cover the face, so such growth may be false. The precursor's carbon has no sink in the model's main runs, so any that stays shuts the face, and limits the growth by assumption. A lack of deposition by the precursor alone, or a window's upper end, is therefore no sign that it's stable. In the other limit, if its carbon can also become graphite with no barrier, which may be too easy, the precursor alone still stops up to 650 °C in rev-vdW-DF2. Other residues, or fragments that don't reach bare C, can still shut the face, so that is no sign of stability either. Near or below the simulated amounts of N* and O*, DFT's layers rebuild the face or react, so their saturation is unsure, and a real face may go on reacting.", "r²SCAN+rVV10": 923.0}, {"member": "δ-Ni₂Si(100)", "note": "With shared crowding, 723 K. As the precursor lands, a ligand already lets go of much of its hold on the metal, so its binding includes that, and its first barriers aren't those of the whole molecule. Whether a search finds such a form is partly chance, and can make similar precursors' binding differ by over 2 eV. The precursor's carbon has no sink in the model's main runs, so any that stays shuts the face, and limits the growth by assumption. A lack of deposition by the precursor alone, or a window's upper end, is therefore no sign that it's stable. In the other limit, if its carbon can also become graphite with no barrier, which may be too easy, the precursor alone first goes on depositing at 475 °C in rev-vdW-DF2. Only bare C atoms and chains become graphite, so any other fragments can jam the face, and delay that by over 100 K.", "rev-vdW-DF2": 748.0, "r²SCAN+rVV10": 748.0, "optB88-vdW": 748.0, "RPBE": 698.0}]}, {"quantity": "the width of the film's window of self-limited growth up to 400 °C, in K (25 for each temperature in it)", "methods_and_checks": ["Our own mean-field simulations of thermal ALD on one face of the film, every 25 °C from 50 to 650 °C, with rate constants from plane-wave DFT: rev-vdW-DF2's structures and vibrations, and each functional's single points. Doses are 10 Pa of the precursor for 2 s and 100 Pa of each co-reactant for 10 s. optB88-vdW is close kin to rev-vdW-DF2, and RPBE has no dispersion, which can give a molecule a false barrier to landing. The model has only the film's own surface and buries free carbon only where a quantity says so, so it can miss the decomposition that ends a real window. It assumes that by-products never return, so that an uphill cycle can run, that a dose of Si or B limits itself, and that just one layer of a compound film can react in a cycle, and mixes freely. It also assumes that H and a co-reactant's own species don't crowd the precursor's, though in DFT's layers they do. Many windows rest on that, so a note gives rev-vdW-DF2's value with shared crowding where it differs. Each cycle has its own list of steps, whose choice can change a carbon-bearing precursor's growth hundreds of times, and decide whether there is any. A full layer can jam, since a step's products need their whole size in it, which can give a false lack of growth. Growth can be very sensitive to those sizes: making one residue 7% smaller cut one cycle's a hundredfold, and giving fragments that differ only in H their own sizes, in place of one, moved some onsets by over 200 K, in several functionals alike. Growth counts as the film's where it's near its composition, the precursor doesn't go on depositing with its residues, and no one foreign solid stays favoured, with over one atom a nm² of its foreign elements on the face, through all the doses (in unlimited growth, the precursor's) of the last cycle, or of most of the last ones where they swing. One usually is after some dose, so a real film may be impure. Growth doesn't count as self-limited where a longer dose of the precursor, or of a co-reactant with Al or Zn, was found to raise the deposit steeply, to several layers. All four functionals put every checked deposition from a halide, a carbonyl or RuO4 too far uphill, by about half of its enthalpy's mean size, so a lack of growth, or etching, may be false even where they agree. This model missed our pass mark against published processes (70% of each outcome right, and temperatures within 50 K, better than guessing their median and 75% in order). So did an earlier version, whose cases guided its changes. It ran at its own doses, on flat faces, and is fitted to no case, but wasn't built blind to any. Growth counted, self-limited or not, at any temperature that the paper tried, unless one foreign solid stayed favoured. The figures are rev-vdW-DF2's. Its new cases are too few for a pass. Of 6 processes that grew the metal, it grew it in 3, but all of those are just old cases with one more dose. In 6 that grew an oxide or a nitride, it grew no metal, but nothing else either. For 7 precursors, its temperatures of decomposition were a mean 219 K from the published ones (42% of the absolute temperature; +162 K with its sign), or 120 K (23%; +40 K) if their carbon can become graphite, against 85 K for guessing their median. Many of the published ones are only upper bounds, and one is disputed. On the old cases, which are no test of the changes, it grew the metal in 19 of the 24 that did (RPBE in 4, and rev-vdW-DF2 in 2 if every adsorbate crowds every other), and wrongly in 3 of the 11 that didn't. It was off by 78 K (16%; +58 K) in 18 lowest reported temperatures of growth, against 47 K for guessing, and by 267 K (50%; +255 K) in 8 of decomposition, or 126 K (24%; +37 K) with graphite, against 86 K. Temperatures outside 50 to 650 °C count as those ends, and without graphite 9 of the 15 precursors didn't decompose below 650 °C. Most of the processes that grew the metal burn the ligands of Ru, Rh or Ir, and none confirms the model's growth from a chloride, or of a silicide or an aluminide. The model also missed our pass mark on published processes for Co, Cu, Ni, Pt, W and four nitrides, with no silicide or aluminide among them. They were listed beforehand, but the model was then changed after runs on closely related cycles, and a few weren't calculated. In rev-vdW-DF2 it grew the metal in 13 of 15 that did (7 if every adsorbate crowds every other, and 4 in RPBE), though two of those were only a Cu precursor's own decomposition. The count stayed at 13 until more of nitrogen's steps were added, which made it 14, but that came after these results had been seen, so the gain is no test. It grew the metal in just 2 of 12 more that had been set aside as poorer tests. It grew a conducting nitride in 2 of 10 that did, and only from 450 °C. Of 28 that gave an oxide, another nitride or nothing, it wrongly grew the conductor in 11 (4 with that crowding), and nothing in 14. With O₂ or O₃ as the only co-reactant, all 12 processes of Co, Cu, Ni and W really gave oxides, but it gave the metal in 7. It was off by a mean 122 K (23% of the absolute temperature; +89 K with its sign) in 11 lowest reported temperatures of growth, most of all on the nitrides, against 79 K for guessing their median. In 11 temperatures of decomposition, many only bounds and none on Cu or Ni, it was off by 264 K (51%; +264 K), or 135 K (26%; +84 K) with graphite, against 66 K. Those figures count as 650 °C the 2 that didn't grow below that, and the 7 that didn't decompose (1 with graphite)."], "members": [{"member": "NiSi(010)", "note": "Any metal from the precursor by itself grows at this compound face's rates, though it would soon cover the face, so such growth may be false. The precursor's carbon has no sink in the model's main runs, so any that stays shuts the face, and limits the growth by assumption. A lack of deposition by the precursor alone, or a window's upper end, is therefore no sign that it's stable. In the other limit, if its carbon can also become graphite with no barrier, which may be too easy, the precursor alone still stops up to 650 °C in rev-vdW-DF2. Other residues, or fragments that don't reach bare C, can still shut the face, so that is no sign of stability either.", "rev-vdW-DF2": 0.0, "r²SCAN+rVV10": 0.0, "optB88-vdW": 0.0, "RPBE": 0.0}, {"member": "NiSi(111)", "note": "The precursor's carbon has no sink in the model's main runs, so any that stays shuts the face, and limits the growth by assumption. A lack of deposition by the precursor alone, or a window's upper end, is therefore no sign that it's stable. In the other limit, if its carbon can also become graphite with no barrier, which may be too easy, the precursor alone still stops up to 650 °C in rev-vdW-DF2. Other residues, or fragments that don't reach bare C, can still shut the face, so that is no sign of stability either. Near or below the simulated amounts of N* and O*, DFT's layers rebuild the face or react, so their saturation is unsure, and a real face may go on reacting.", "rev-vdW-DF2": 0.0, "r²SCAN+rVV10": 0.0, "optB88-vdW": 0.0, "RPBE": 0.0}, {"member": "NiSi₂(111)", "note": "Any metal from the precursor by itself grows at this compound face's rates, though it would soon cover the face, so such growth may be false. The precursor's carbon has no sink in the model's main runs, so any that stays shuts the face, and limits the growth by assumption. A lack of deposition by the precursor alone, or a window's upper end, is therefore no sign that it's stable. In the other limit, if its carbon can also become graphite with no barrier, which may be too easy, the precursor alone still stops up to 650 °C in rev-vdW-DF2. Other residues, or fragments that don't reach bare C, can still shut the face, so that is no sign of stability either. Near or below the simulated amounts of Cl*, N* and O*, DFT's layers rebuild the face or react, so their saturation is unsure, and a real face may go on reacting.", "rev-vdW-DF2": 0.0, "r²SCAN+rVV10": 0.0, "optB88-vdW": 0.0, "RPBE": 0.0}, {"member": "δ-Ni₂Si(100)", "note": "As the precursor lands, a ligand already lets go of much of its hold on the metal, so its binding includes that, and its first barriers aren't those of the whole molecule. Whether a search finds such a form is partly chance, and can make similar precursors' binding differ by over 2 eV. The precursor's carbon has no sink in the model's main runs, so any that stays shuts the face, and limits the growth by assumption. A lack of deposition by the precursor alone, or a window's upper end, is therefore no sign that it's stable. In the other limit, if its carbon can also become graphite with no barrier, which may be too easy, the precursor alone first goes on depositing at 475 °C in rev-vdW-DF2. Only bare C atoms and chains become graphite, so any other fragments can jam the face, and delay that by over 100 K. ", "rev-vdW-DF2": 0.0, "r²SCAN+rVV10": 0.0, "optB88-vdW": 0.0, "RPBE": 0.0}], "agreement": {"margin": 25.0, "all methods but RPBE": {"on_each_member's_sign": {"agree": 0, "disagree": 0, "too_close_to_tell": 4}, "on_each_pair's_order": {"agree": 0, "disagree": 0, "too_close_to_tell": 6}}, "all methods": {"on_each_member's_sign": {"agree": 0, "disagree": 0, "too_close_to_tell": 4}, "on_each_pair's_order": {"agree": 0, "disagree": 0, "too_close_to_tell": 6}}, "r²SCAN+rVV10 against rev-vdW-DF2": {"on_each_member's_sign": {"agree": 0, "disagree": 0, "too_close_to_tell": 4}, "on_each_pair's_order": {"agree": 0, "disagree": 0, "too_close_to_tell": 6}, "mean_difference": 0.0, "mean_absolute_difference_as_percent_of_the_mean_size": null, "mean_absolute_difference_in_changes_between_members_as_percent_of_their_mean_size": null}, "optB88-vdW against rev-vdW-DF2": {"on_each_member's_sign": {"agree": 0, "disagree": 0, "too_close_to_tell": 4}, "on_each_pair's_order": {"agree": 0, "disagree": 0, "too_close_to_tell": 6}, "mean_difference": 0.0, "mean_absolute_difference_as_percent_of_the_mean_size": null, "mean_absolute_difference_in_changes_between_members_as_percent_of_their_mean_size": null}, "RPBE against rev-vdW-DF2": {"on_each_member's_sign": {"agree": 0, "disagree": 0, "too_close_to_tell": 4}, "on_each_pair's_order": {"agree": 0, "disagree": 0, "too_close_to_tell": 6}, "mean_difference": 0.0, "mean_absolute_difference_as_percent_of_the_mean_size": null, "mean_absolute_difference_in_changes_between_members_as_percent_of_their_mean_size": null}}}]}